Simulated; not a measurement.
{"reaction": "Si(CH3)3(N(CH3)2) + O → Si(CH2)(CH3)2(N(CH3)2) + OH", "what": "Abstraction in the gas: O takes H from C.", "about": "One reaction of two uncharged molecules in the gas. The first is a precursor for atomic layer or chemical vapour deposition, a fragment of one or the product of its earlier exchanges, and the other a co-reactant, etchant, by-product or radical that it may meet. Such reactions run where doses overlap, and are only analogues of those on a surface. The reaction was listed by rule, so the same pair may react faster in another way, and its molecules may never have been made. Each is taken as a monomer, though some, such as BH3 and many of Al's, dimerise. Formulas show which atoms are joined, and no multiple bonds.", "method": {"program": "PySCF 2.15.1, in Gaussian basis sets with density fitting. Elements beyond Kr have scalar-relativistic core potentials, and lighter ones no relativity.", "search": "The learned potential OrbMol-v2 searched each molecule's shapes, conformers and spins. It sought the path from random guesses with the bonds half made, and by drawing the free molecules together, and followed each saddle down on both sides. Isomers of one complex are taken to interconvert freely.", "structures": "The lowest few forms of each molecule and the lowest path's saddles were relaxed in ωB97X-D3(BJ), in def2-TZVP with def2-SVP on C and H. So were that path's intermediates, and the reactants' complex and the deepest one where the potential binds them by over 34 kJ/mol, in one whole spin. That functional also gave the harmonic vibrations (by finite differences), the dipoles, the Mayer bond orders and the Hirshfeld charges, whose free atoms are spherical, spin-restricted Hartree–Fock ones.", "energies": "Single points on those structures in def2-TZVPD, with no counterpoise correction. ωB97M-V is the main method, and each molecule has the spin that is lowest in it. Open shells are unrestricted, and so is a singlet saddle, pair's complex or molecule with a partly filled d shell, where ωB97X-D3(BJ) finds that lower. Those states were tested for stability only in that functional, from which the others start. The d⁰ molecules of Cr, Ru and Os were tested too, unless a doubt says otherwise, but are taken as open shells only where all four functionals prefer that by 8 kJ/mol or more, since exact exchange favours it. Other singlet molecules are restricted and untested. r²SCAN has no exact exchange, and usually puts barriers too low. Spin–orbit coupling is left out, but for the levels of free O, OH and halogen atoms, which are from separate first-order PBE0 runs in our DFT code.", "CCSD(T)": "On restricted Hartree–Fock orbitals with a frozen core, in def2-TZVPP, plus MP2's change on going to def2-QZVPP. It isn't extrapolated to a complete basis. Transition metals' outer s and p shells, and the d shells of Ga to Br and In to I, are correlated in these valence bases with no counterpoise correction, which overbinds their saddles and complexes (by up to 26 kJ/mol, or 39%, in a few tests in MP2).", "thermal_terms": "Ideal gases at 1 bar, of rigid rotors with unscaled harmonic vibrations, each in one conformer. The entropy of modes under about 100 cm⁻¹ is damped by Grimme's formula. All the methods share these terms.", "rates": "Transition-state theory from the free reactants over each saddle, with Eckart's tunnelling. That is in series with their meeting, as hard spheres 5 Å across, and with the products' parting, by detailed balance with such a meeting (or for a single product, with its falling apart at kT/h). They're forward rates, in the limit of high pressure, with any complex in a steady state. An error of 10 kJ/mol changes one eightfold at 300 °C. The shared entropies' error can be tenfold too, and isn't in the spread."}, "known_errors": ["Against measurements on small molecules, ωB97M-V missed three of our five marks. Its reaction enthalpies are off by 7 kJ/mol on average (8%) in 27 cases with no transition metal, which passed, and by 20 (24%) in 14 with one, which missed. Its 16 rates of abstraction are off threefold on average, which passed. Its 12 other rates are off twentyfold, and their changes between like cases by 106%, which missed. The worst are its only two of transition metals: Ti(NMe2)4 with NH3 is ten million times too slow, for no known reason, and Fe(CO)4 with H2, which changes spin, 20,000 times too fast. Its 20 activation energies are off by 7 kJ/mol (42%), which missed. In that order CCSD(T), which lacks that Ti case, is off by 6%, 16%, elevenfold, eightfold and 21%. Four more cases have no calculated rate. Nearly all the rates are of silanes and germanes, and none is of Mo, W, Ru, Rh or Ir, nor of an exchange between centres, a silylation, an addition to an oxo or a transfer of O.", "In 47 random cases with a rate, most of them small, a separate search from other random starts gave one over ten times higher in 1 (2%), by 300,000 times, and over ten times lower in 2.", "DFT refines only the potential's lowest saddle for a stage, unless that fails. "], "molecules": {"Si(CH3)3(N(CH3)2)": {"spin": "singlet", "reacting_bonds": ["C–H 1.10 Å, order 0.92"], "charges_e": ["C -0.24"], "dipole_D": 0.31, "symmetry_number": 1}, "O": {"spin": "triplet", "dipole_D": 0.0, "symmetry_number": 1}, "Si(CH2)(CH3)2(N(CH3)2)": {"spin": "doublet", "dipole_D": 0.34, "symmetry_number": 1}, "OH": {"spin": "doublet", "reacting_bonds": ["O–H 0.98 Å, order 0.99"], "charges_e": ["O -0.17"], "dipole_D": 1.75, "symmetry_number": 1}}, "reaction_enthalpy_at_298_K_kJ_mol": {"ωB97M-V": -6.1, "PW6B95-D3(BJ)": -6.0, "PBE0-D3(BJ)": -12.7, "r²SCAN-D4": -31.6, "CCSD(T)": -3.9, "range": "27.7 kJ/mol, 230% of their mean size", "signs": "agree"}, "of_which_zero_point_kJ_mol": -13.6, "reaction_entropy_at_298_K_J_mol_K": 30.2, "ωB97M-V_reaction_free_energy_at_1_bar_kJ_mol": {"100 °C": -17.2, "200 °C": -20.3, "300 °C": -23.3, "400 °C": -26.4}, "paths": [{"whole_spin": "triplet", "tries": 208, "path": "The lowest found. A lower one may exist.", "stages": [{"saddle_between": "the reactants' complex and the products' complex, by descents on the potential, whose saddle is like this one", "imaginary_mode_cm-1": "1452i", "enthalpy_over_the_free_reactants_at_298_K_kJ_mol": {"ωB97M-V": 13.2, "PW6B95-D3(BJ)": 1.0, "PBE0-D3(BJ)": -7.4, "r²SCAN-D4": -33.3, "range": "46.5 kJ/mol, 339% of their mean size", "signs": "differ"}, "of_which_zero_point_kJ_mol": -15.1, "entropy_at_298_K_J_mol_K": -120.9, "parting": ["C–H 1.28 Å, order 0.57"], "forming": ["O–H 1.25 Å, order 0.47"], "charge_on_the_first_reactants_atoms_e": 0.14, "spin_on_them": 0.55, "structure_Å": "C 0.00 0.00 0.00; H 0.66 0.82 0.33; H 0.51 -0.53 -0.83; H -0.09 -0.71 0.84; N -1.30 0.51 -0.38; C -2.22 -0.54 -0.78; H -2.36 -1.26 0.05; H -3.20 -0.13 -1.03; H -1.86 -1.11 -1.66; Si -1.49 2.12 -0.99; C -3.29 2.61 -0.95; H -3.37 3.67 -1.24; H -3.90 2.03 -1.66; H -3.71 2.49 0.06; C -0.45 3.30 0.02; H 0.63 3.13 -0.10; H -0.66 4.33 -0.30; H -0.69 3.22 1.10; C -0.90 2.25 -2.77; H -1.49 1.72 -3.54; H -1.11 3.48 -3.04; H 0.17 2.13 -2.96; O -1.30 4.68 -3.33"}], "lowest_complexes_found": [{"what": "the reactants' complex", "enthalpy_over_the_free_reactants_at_298_K_kJ_mol": {"ωB97M-V": -33.4, "PW6B95-D3(BJ)": -40.6, "PBE0-D3(BJ)": -40.8, "r²SCAN-D4": -62.8, "range": "29.4 kJ/mol, 66% of their mean size", "signs": "agree"}, "entropy_at_298_K_J_mol_K": -115.6, "parting": ["C–H 1.10 Å, order 0.92"], "forming": ["O–H 2.74 Å, order 0.00"], "other_bonds_between_the_two": ["N–O 2.21 Å, order 0.29"], "charge_on_the_first_reactants_atoms_e": 0.15, "spin_on_them": 0.32}]}], "rates": {"°C": [100, 200, 300, 400], "log10_rate_constant_cm3_per_molecule_and_s": {"ωB97M-V": [-14.1, -13.8, -13.5, -13.3], "PW6B95-D3(BJ)": [-12.7, -12.6, -12.5, -12.4], "PBE0-D3(BJ)": [-11.7, -11.8, -11.9, -11.9], "r²SCAN-D4": [-9.3, -9.4, -9.7, -9.9], "range": [4.8, 4.4, 3.8, 3.4]}, "ωB97M-V_log10_chance_per_collision": [-4.9, -4.6, -4.4, -4.2], "ωB97M-V_limited_at_300_°C_by": "a saddle", "ωB97M-V_tunnelling_factor_at_the_highest_saddle": [3.5, 2.3, 1.8, 1.6]}, "run_times": ["search over shapes, conformers and spins, with the learned potential OrbMol-v2, 3 runs (2 to 22 atoms): 9 to 75 s each on 4 vCPUs (AMD EPYC, Intel Xeon).", "ωB97X-D3(BJ) relaxations and vibrations, and single points in four functionals, in PySCF, 2 runs (21 to 22 atoms): 660 to 1,095 s each on 8 vCPUs (AMD EPYC).", "ωB97X-D3(BJ) relaxations and vibrations, and single points in four functionals, in PySCF, 2 runs (1 to 2 atoms): 5 to 7 s each on 4 vCPUs (AMD EPYC).", "search for a reaction's path, with the learned potential OrbMol-v2, 2 runs (23 atoms): 384 to 770 s each on 16 vCPUs (AMD EPYC, Intel Xeon).", "ωB97X-D3(BJ) saddle search and vibrations, and single points in four functionals, in PySCF (23 atoms): 2,653 s on 8 vCPUs (Intel Xeon).", "ωB97X-D3(BJ) relaxation of a complex, its vibrations, and single points in four functionals, in PySCF (23 atoms): 2,605 s on 8 vCPUs (Intel Xeon).", "CCSD(T) in a triple-zeta basis, and MP2 in that and a quadruple-zeta one, in PySCF, 2 runs (21 to 22 atoms): 2,165 to 10,765 s each on 32 vCPUs (AMD EPYC).", "CCSD(T) in a triple-zeta basis, and MP2 in that and a quadruple-zeta one, in PySCF, 2 runs (1 to 2 atoms): 5 s each on 4 vCPUs (AMD EPYC)."]}